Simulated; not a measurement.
{"formula": "UCm4O10", "space_group": "I4/m", "property": "band gap", "method": {"name": "HSE06, without phonons or spin–orbit coupling", "program": "dft"}, "notes": ["HSE06 exaggerates a metal's splitting of the spins, and can make a half-metal of one that really has no such gap, or no moments.", "The calculation keeps the crystal's symmetry, so it could miss a gap that needs orbitals or charges to order, or atoms to pair.", "The remaining notes are on the crystal's structure and ground state.", "Nearly all the compounds of Cm from which the hull is built are copies of like elements' compounds, so a missing competing phase is likelier than usual.", "A partly filled 5f shell has several states in r²SCAN, and a calculation can end in one that is up to 0.1 eV per atom above the lowest, with another gap and another ranking of the magnetic orders.", "The ground state's moments on curium are the spins alone, without the orbital moments that spin–orbit coupling brings. The real moments on curium, and their order, may be quite different, or they may vanish.", "r²SCAN can choose the wrong magnetic order in a metal."], "caution": "Some of these results are doubtful; see the notes after them.", "structure": {"cell": {"a": 8.56, "c": 5.422}, "sites": [["U", "2a", 0, 0, 0], ["Cm", "8h", 0.1987, 0.4015, 0], ["O", "4d", 0, 0.5, 0.25], ["O", "16i", 0.0976, 0.1887, 0.2375]], "relaxed_in": "r²SCAN", "starting_structure": "a guess, made by putting other elements into another crystal's structure, with its cell estimated from like compounds, by learned potentials and a fit to DFT's volumes"}, "values": {"band_gap_eV": 0.0, "gap_of_one_spin_eV": 4.03}, "ground_state": {"method": "r²SCAN", "program": "dft", "energy_above_hull_meV_per_atom": 0, "band_gap_eV": 0.0, "band_gap_with_spin_orbit_eV": 0.0, "magnetic_order": "ferromagnetic"}, "notes_on_the_results": {"notes": ["It is a half-metal in HSE06: the minority spin has a gap of 4.03 eV, with the Fermi level about 1.6 eV above the gap's lower edge.", "In r²SCAN it is a half-metal too.", "The remaining notes are on the crystal's structure and ground state.", "The ground state's Fermi level lies about 0.7 eV below a gap of about 0.8 eV, with 2 holes between them for every 15 atoms. r²SCAN puts the filled 5f levels of uranium and curium too high and the empty ones too low, which can close a gap, and then makes its magnetic order unreliable. Such salts are usually insulators, so the real crystal may well have a gap."], "on_the_method": {"known_error": "In our tests HSE06 and r²SCAN disagreed on which magnets are half-metals, as on Co₂MnSi and Co₂FeSi, and we have no test of one spin's gap against measurement."}}, "run_times": {"this_property": ["HSE06 single point with band energies, 2 runs (15 atoms, 5×5×5 k-mesh, bands at 10 k-points, spin-polarised): 11 to 13 min each on 16 vCPUs (Intel Xeon).", "PBEsol+U single point, 3 runs (15 atoms, 3×3×3 k-mesh, spin-polarised): 22 to 30 s each on 4 vCPUs (Intel Xeon), summing to 79 s.", "PBEsol+U search for the lowest filling of the orbitals (15 atoms, 3×3×3 k-mesh, spin-polarised, light settings): 5.4 min on 4 vCPUs (Intel Xeon).", "Together these used 6.7 vCPU-hours."]}}